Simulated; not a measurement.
{"series": "Substitutional Ir at the ⟨100⟩ edge dislocation in bcc elements", "what_changes": "the host", "about": "These values are gathered from the members' own records, and the series may have further members that aren't given here. A pair of members is compared in the methods that have both. The methods disagree on it if two put it in opposite orders, each by more than any stated margin, and it's otherwise too close to tell if one is within that margin. Signs are counted likewise. A percentage is null where the mean size is within the margin. Agreement between methods doesn't show that they're right.", "quantities": [{"quantity": "the binding energy at the best place found, in eV (positive for attraction)", "methods_and_checks": ["Plane-wave PAW DFT, on periodic arrays of dislocations 1 to 4 nm apart. PBEsol relaxed the structures, or RPBE those of Fe, Co and Ni, and the other methods are single points. This kind of calculation narrowly missed its check against measurements. r²SCAN gave 9 of 13 bindings within a factor of 1.5 (median error 18%), while H in Al, N in Fe, O in Ta and Ag in Al were 36 to 70% too weak. Differences between like cases had 13 of 16 signs right, but a median error of 53%, where 50% was allowed. That covers only the hosts Al, Fe, Ni, Cu, Ag, Ta and W."], "members": [{"member": "Mo", "PBEsol": 1.41, "r²SCAN": 1.5, "RPBE": 1.37}, {"member": "Ta", "PBEsol": 0.72, "r²SCAN": 0.82, "RPBE": 0.81}, {"member": "W", "PBEsol": 1.93, "r²SCAN": 2.06, "RPBE": 1.89}], "agreement": {"margin": 0.03, "all methods": {"on_each_member's_sign": {"agree": 3, "disagree": 0}, "on_each_pair's_order": {"agree": 3, "disagree": 0}}, "r²SCAN against PBEsol": {"on_each_member's_sign": {"agree": 3, "disagree": 0}, "on_each_pair's_order": {"agree": 3, "disagree": 0}, "mean_difference": 0.107, "mean_absolute_difference_as_percent_of_the_mean_size": 7.9, "mean_absolute_difference_in_changes_between_members_as_percent_of_their_mean_size": 3.3}, "RPBE against PBEsol": {"on_each_member's_sign": {"agree": 3, "disagree": 0}, "on_each_pair's_order": {"agree": 3, "disagree": 0}, "mean_difference": 0.00333, "mean_absolute_difference_as_percent_of_the_mean_size": 4.2, "mean_absolute_difference_in_changes_between_members_as_percent_of_their_mean_size": 10.7}}}]}